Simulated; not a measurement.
{"series": "Thermal ALD on RhAl(110) from [RhCl(PF3)2]2", "what_changes": "the co-reactant", "about": "These values are gathered from the members' own records, and the series may have further members that aren't given here. A pair of members is compared in the methods that have both. The methods disagree on it if two put it in opposite orders, each by more than any stated margin, and it's otherwise too close to tell if one is within that margin. Signs are counted likewise. A percentage is null where the mean size is within the margin. Agreement between methods doesn't show that they're right.", "quantities": [{"quantity": "the lowest temperature at which the film grows, limited or not, in K", "methods_and_checks": ["Our own mean-field simulations of thermal ALD on one face of the film, every 25 °C from 50 to 650 °C, with rate constants from plane-wave DFT: rev-vdW-DF2's structures and vibrations, and each functional's single points. Doses are 10 Pa of the precursor for 2 s and 100 Pa of each co-reactant for 10 s. optB88-vdW is close kin to rev-vdW-DF2, and RPBE has no dispersion, which can give a molecule a false barrier to landing. The model has only the film's own surface and buries free carbon only where a quantity says so, so it can miss the decomposition that ends a real window. It assumes that by-products never return, so that an uphill cycle can run, that a dose of Si or B limits itself, and that just one layer of a compound film can react in a cycle, and mixes freely. It also assumes that H and a co-reactant's own species don't crowd the precursor's, though in DFT's layers they do. Many windows rest on that, so a note gives rev-vdW-DF2's value with shared crowding where it differs. Each cycle has its own list of steps, whose choice can change a carbon-bearing precursor's growth hundreds of times, and decide whether there is any. A full layer can jam, since a step's products need their whole size in it, which can give a false lack of growth. Growth counts as the film's where it's near its composition, the precursor doesn't go on depositing with its residues, and no one foreign solid stays favoured, with over one atom a nm² of its foreign elements on the face, through all the doses (in unlimited growth, the precursor's) of the last cycle, or of most of the last ones where they swing. One usually is after some dose, so a real film may be impure. Growth doesn't count as self-limited where a longer dose of the precursor, or of a co-reactant with Al or Zn, was found to raise the deposit steeply, to several layers. All four functionals put every checked deposition from a halide, a carbonyl or RuO4 too far uphill, by about half of its enthalpy's mean size, so a lack of growth, or etching, may be false even where they agree. This model missed our pass mark against published processes (70% of each outcome right, and temperatures within 50 K, better than guessing their median and 75% in order). So did an earlier version, whose cases guided its changes. It ran at its own doses, on flat faces, and is fitted to no case, but wasn't built blind to any. Growth counted, self-limited or not, at any temperature that the paper tried, unless one foreign solid stayed favoured. The figures are rev-vdW-DF2's. Its new cases are too few for a pass. Of 6 processes that grew the metal, it grew it in 3, but all of those are just old cases with one more dose. In 6 that grew an oxide or a nitride, it grew no metal, but nothing else either. For 7 precursors, its temperatures of decomposition were a mean 219 K from the published ones (42% of the absolute temperature; +162 K with its sign), or 120 K (23%; +40 K) if their carbon can become graphite, against 85 K for guessing their median. Many of the published ones are only upper bounds, and one is disputed. On the old cases, which are no test of the changes, it grew the metal in 19 of the 24 that did (RPBE in 4, and rev-vdW-DF2 in 2 if every adsorbate crowds every other), and wrongly in 3 of the 11 that didn't. It was off by 78 K (16%; +58 K) in 18 lowest reported temperatures of growth, against 47 K for guessing, and by 267 K (50%; +255 K) in 8 of decomposition, or 126 K (24%; +37 K) with graphite, against 86 K. Temperatures outside 50 to 650 °C count as those ends, and without graphite 9 of the 15 precursors didn't decompose below 650 °C. Most of the processes that grew the metal burn the ligands of Ru, Rh or Ir, and none confirms the model's growth from a chloride, or of a silicide or an aluminide. The model also missed our pass mark on published processes for Co, Cu, Ni, Pt, W and four nitrides, with no silicide or aluminide among them. They were listed beforehand, but the model was then changed after runs on closely related cycles, and a few weren't calculated. In rev-vdW-DF2 it grew the metal in 13 of 15 that did (7 if every adsorbate crowds every other, and 4 in RPBE), though two of those were only a Cu precursor's own decomposition. The count stayed at 13 until more of nitrogen's steps were added, which made it 14, but that came after these results had been seen, so the gain is no test. It grew the metal in just 2 of 12 more that had been set aside as poorer tests. It grew a conducting nitride in 2 of 10 that did, and only from 450 °C. Of 28 that gave an oxide, another nitride or nothing, it wrongly grew the conductor in 11 (4 with that crowding), and nothing in 14. With O₂ or O₃ as the only co-reactant, all 12 processes of Co, Cu, Ni and W really gave oxides, but it gave the metal in 7. It was off by a mean 122 K (23% of the absolute temperature; +89 K with its sign) in 11 lowest reported temperatures of growth, most of all on the nitrides, against 79 K for guessing their median. In 11 temperatures of decomposition, many only bounds and none on Cu or Ni, it was off by 264 K (51%; +264 K), or 135 K (26%; +84 K) with graphite, against 66 K. Those figures count as 650 °C the 2 that didn't grow below that, and the 7 that didn't decompose (1 with graphite)."], "members": [{"member": "Al(C2H5)3", "note": "None up to 923 K in rev-vdW-DF2, optB88-vdW and RPBE. The cycles already deposit from 373 K in rev-vdW-DF2 (solid C) and 398 K in optB88-vdW (solid C), and only the favouring of that solid keeps this from counting. How much of it would form wasn't calculated. Any metal from the precursor by itself grows at this compound face's rates, though it would soon cover the face, so such growth may be false. At 100 °C in r²SCAN+rVV10 the cycles don't settle, but swing, and their mean is given. Such swings need the model's uniform layer, and may not be real. In rev-vdW-DF2 at 350 to 400 °C a dose converts or removes nearly all of the main solid in the one layer within reach, so with a deeper reach it might go on.", "r²SCAN+rVV10": 398.0}, {"member": "Al(CH3)2Cl and then H2", "note": "With shared crowding, 548 K. The model keeps such atoms on top, for another dose to remove, so a real film may be less pure, or that solid. Any metal from the precursor by itself grows at this compound face's rates, though it would soon cover the face, so such growth may be false. Such swings need the model's uniform layer, and may not be real. In rev-vdW-DF2 at 350 to 400 °C a dose converts or removes nearly all of the main solid in the one layer within reach, so with a deeper reach it might go on.", "rev-vdW-DF2": 373.0, "r²SCAN+rVV10": 423.0, "optB88-vdW": 373.0, "RPBE": 473.0}, {"member": "Al(CH3)3", "note": "None up to 923 K in rev-vdW-DF2, r²SCAN+rVV10, optB88-vdW and RPBE. The cycles already deposit from 573 K in rev-vdW-DF2 (solid C), 598 K in r²SCAN+rVV10 (solid C), 573 K in optB88-vdW (solid C) and 673 K in RPBE (solid C), and only the favouring of that solid keeps this from counting. How much of it would form wasn't calculated. Any metal from the precursor by itself grows at this compound face's rates, though it would soon cover the face, so such growth may be false. AlF3 leaves as fast as its vapour pressure in the model allows at 500 °C in r²SCAN+rVV10. That rate is an upper bound, and the pressure can be several powers of ten off, so any etching, onset or end of growth there is unsure. In rev-vdW-DF2 at 350 to 400 °C a dose converts or removes nearly all of the main solid in the one layer within reach, so with a deeper reach it might go on."}, {"member": "Al(CH3)3 and then H2", "note": "None up to 923 K in optB88-vdW. With shared crowding, 673 K. The cycles already deposit from 548 K in optB88-vdW (solid Rh2P), and only the favouring of that solid keeps this from counting. How much of it would form wasn't calculated. At 275 °C, in most or all of the last cycles, rev-vdW-DF2 favours solid Rh2P after [RhCl(PF3)2]2, by 0.67 eV an atom; and C after Al(CH3)3, by 1.50 eV an atom. The model keeps such atoms on top, for another dose to remove, so a real film may be less pure, or that solid. Any metal from the precursor by itself grows at this compound face's rates, though it would soon cover the face, so such growth may be false. AlF3 leaves as fast as its vapour pressure in the model allows at 500 to 575 °C in r²SCAN+rVV10; 425 to 450 °C in optB88-vdW. That rate is an upper bound, and the pressure can be several powers of ten off, so any etching, onset or end of growth there is unsure. Growth counts as self-limited at 350 °C in r²SCAN+rVV10, but may not be saturated, since at up to 100 K less the deposit rises steeply with a longer dose. Such swings need the model's uniform layer, and may not be real. In rev-vdW-DF2 at 325 to 400 °C a dose converts or removes nearly all of the main solid in the one layer within reach, so with a deeper reach it might go on.", "rev-vdW-DF2": 473.0, "r²SCAN+rVV10": 498.0, "RPBE": 573.0}, {"member": "Al(CH3CH(CH2)CH3)3", "note": "None up to 923 K in rev-vdW-DF2 and RPBE. With shared crowding, 723 K. The cycles already deposit from 373 K in rev-vdW-DF2 (solid AlP), and only the favouring of that solid keeps this from counting. How much of it would form wasn't calculated. Any metal from the precursor by itself grows at this compound face's rates, though it would soon cover the face, so such growth may be false. AlF3 leaves as fast as its vapour pressure in the model allows at 500 to 525 °C in r²SCAN+rVV10. That rate is an upper bound, and the pressure can be several powers of ten off, so any etching, onset or end of growth there is unsure. A functional was run so long at one temperature at most, so growth may start late at others too. At 100 °C in rev-vdW-DF2; 100 and 250 °C in optB88-vdW the cycles don't settle, but swing, and their mean is given. Such swings need the model's uniform layer, and may not be real. In rev-vdW-DF2 at 350 to 400 °C a dose converts or removes nearly all of the main solid in the one layer within reach, so with a deeper reach it might go on. Near or below the simulated amounts of AlF*, DFT's layers rebuild the face or react, so their saturation is unsure, and a real face may go on reacting.", "r²SCAN+rVV10": 448.0, "optB88-vdW": 373.0}, {"member": "Al(N(CH3)2)3 and then H2", "note": "None up to 923 K in optB88-vdW. With shared crowding, 673 K. The cycles already deposit from 348 K in rev-vdW-DF2 (solid AlN), 423 K in r²SCAN+rVV10 (solid AlN) and 398 K in optB88-vdW (solid AlN), and only the favouring of that solid keeps this from counting. How much of it would form wasn't calculated. At 275 °C rev-vdW-DF2 favours solid Rh2P after [RhCl(PF3)2]2, by 0.67 eV an atom; and C after Al(N(CH3)2)3, by 1.48 eV an atom; and AlP after H2, by 0.10 eV an atom. The model keeps such atoms on top, for another dose to remove, so a real film may be less pure, or that solid. Any metal from the precursor by itself grows at this compound face's rates, though it would soon cover the face, so such growth may be false. AlCl3 or AlF3 leaves as fast as its vapour pressure in the model allows at 50 and 500 to 575 °C in r²SCAN+rVV10; 425 to 450 °C in optB88-vdW. That rate is an upper bound, and the pressure can be several powers of ten off, so any etching, onset or end of growth there is unsure. Such swings need the model's uniform layer, and may not be real. In rev-vdW-DF2 at 325 to 400 °C a dose converts or removes nearly all of the main solid in the one layer within reach, so with a deeper reach it might go on.", "rev-vdW-DF2": 523.0, "r²SCAN+rVV10": 548.0, "RPBE": 623.0}, {"member": "AlCl3 and then H2", "note": "None up to 923 K in rev-vdW-DF2, r²SCAN+rVV10, optB88-vdW and RPBE. The cycles already deposit from 548 K in r²SCAN+rVV10 (solid Rh2P), and only the favouring of that solid keeps this from counting. How much of it would form wasn't calculated. Any metal from the precursor by itself grows at this compound face's rates, though it would soon cover the face, so such growth may be false."}, {"member": "AlH(CH3)2", "note": "None up to 923 K in rev-vdW-DF2, r²SCAN+rVV10, optB88-vdW and RPBE. The cycles already deposit from 548 K in rev-vdW-DF2 (solid C), 598 K in r²SCAN+rVV10 (solid C), 448 K in optB88-vdW (solid C) and 673 K in RPBE (solid C), and only the favouring of that solid keeps this from counting. How much of it would form wasn't calculated. Any metal from the precursor by itself grows at this compound face's rates, though it would soon cover the face, so such growth may be false. In rev-vdW-DF2 at 325 to 400 °C a dose converts or removes nearly all of the main solid in the one layer within reach, so with a deeper reach it might go on."}, {"member": "AlH3(N(CH3)3)", "note": "None up to 923 K in rev-vdW-DF2 and optB88-vdW. Perhaps lower in RPBE. The cycles already deposit from 323 K in rev-vdW-DF2 (solid AlF3) and 323 K in optB88-vdW (solid AlF3), and only the favouring of that solid keeps this from counting. How much of it would form wasn't calculated. Any metal from the precursor by itself grows at this compound face's rates, though it would soon cover the face, so such growth may be false. AlCl or AlF3 leaves as fast as its vapour pressure in the model allows at 400 °C in rev-vdW-DF2; 500 to 575 °C in r²SCAN+rVV10; 150 and 425 to 450 °C in optB88-vdW. That rate is an upper bound, and the pressure can be several powers of ten off, so any etching, onset or end of growth there is unsure. Such swings need the model's uniform layer, and may not be real.", "r²SCAN+rVV10": 398.0, "RPBE": 323.0}, {"member": "AlI3 and then H2", "note": "With shared crowding, 473 K. At 275 °C rev-vdW-DF2 favours solid Rh2P after [RhCl(PF3)2]2, by 0.66 eV an atom; and Rh2P after H2, by 0.45 eV an atom. The model keeps such atoms on top, for another dose to remove, so a real film may be less pure, or that solid. Any metal from the precursor by itself grows at this compound face's rates, though it would soon cover the face, so such growth may be false. AlF3 leaves as fast as its vapour pressure in the model allows at 500 to 575 °C in r²SCAN+rVV10; 425 to 450 °C in optB88-vdW. That rate is an upper bound, and the pressure can be several powers of ten off, so any etching, onset or end of growth there is unsure. Growth counts as self-limited at 450 to 475 °C in optB88-vdW; 450 to 475 °C in RPBE, though it's unlimited at a lower temperature. Only thresholds tell the two apart, so it may still rise in step with the dose. In rev-vdW-DF2 at 325 to 400 °C a dose converts or removes nearly all of the main solid in the one layer within reach, so with a deeper reach it might go on.", "rev-vdW-DF2": 448.0, "r²SCAN+rVV10": 498.0, "optB88-vdW": 473.0, "RPBE": 498.0}], "agreement": {"all methods but RPBE": {"on_each_member's_sign": {"agree": 5, "disagree": 0}, "on_each_pair's_order": {"agree": 6, "disagree": 0, "too_close_to_tell": 2}}, "all methods": {"on_each_member's_sign": {"agree": 6, "disagree": 0}, "on_each_pair's_order": {"agree": 8, "disagree": 0, "too_close_to_tell": 4}}, "rev-vdW-DF2 against r²SCAN+rVV10": {"on_each_member's_sign": {"agree": 4, "disagree": 0}, "on_each_pair's_order": {"agree": 5, "disagree": 0, "too_close_to_tell": 1}, "mean_difference": -37.5, "mean_absolute_difference_as_percent_of_the_mean_size": 7.6, "mean_absolute_difference_in_changes_between_members_as_percent_of_their_mean_size": 26.7}, "optB88-vdW against r²SCAN+rVV10": {"on_each_member's_sign": {"agree": 3, "disagree": 0}, "on_each_pair's_order": {"agree": 2, "disagree": 0, "too_close_to_tell": 1}, "mean_absolute_difference_as_percent_of_the_mean_size": 11.0, "mean_absolute_difference_in_changes_between_members_as_percent_of_their_mean_size": 66.7}, "RPBE against r²SCAN+rVV10": {"on_each_member's_sign": {"agree": 5, "disagree": 0}, "on_each_pair's_order": {"agree": 7, "disagree": 0, "too_close_to_tell": 3}, "mean_absolute_difference_as_percent_of_the_mean_size": 11.6, "mean_absolute_difference_in_changes_between_members_as_percent_of_their_mean_size": 100.0}}}, {"quantity": "the width of the film's window of self-limited growth up to 400 °C, in K (25 for each temperature in it)", "methods_and_checks": ["Our own mean-field simulations of thermal ALD on one face of the film, every 25 °C from 50 to 650 °C, with rate constants from plane-wave DFT: rev-vdW-DF2's structures and vibrations, and each functional's single points. Doses are 10 Pa of the precursor for 2 s and 100 Pa of each co-reactant for 10 s. optB88-vdW is close kin to rev-vdW-DF2, and RPBE has no dispersion, which can give a molecule a false barrier to landing. The model has only the film's own surface and buries free carbon only where a quantity says so, so it can miss the decomposition that ends a real window. It assumes that by-products never return, so that an uphill cycle can run, that a dose of Si or B limits itself, and that just one layer of a compound film can react in a cycle, and mixes freely. It also assumes that H and a co-reactant's own species don't crowd the precursor's, though in DFT's layers they do. Many windows rest on that, so a note gives rev-vdW-DF2's value with shared crowding where it differs. Each cycle has its own list of steps, whose choice can change a carbon-bearing precursor's growth hundreds of times, and decide whether there is any. A full layer can jam, since a step's products need their whole size in it, which can give a false lack of growth. Growth counts as the film's where it's near its composition, the precursor doesn't go on depositing with its residues, and no one foreign solid stays favoured, with over one atom a nm² of its foreign elements on the face, through all the doses (in unlimited growth, the precursor's) of the last cycle, or of most of the last ones where they swing. One usually is after some dose, so a real film may be impure. Growth doesn't count as self-limited where a longer dose of the precursor, or of a co-reactant with Al or Zn, was found to raise the deposit steeply, to several layers. All four functionals put every checked deposition from a halide, a carbonyl or RuO4 too far uphill, by about half of its enthalpy's mean size, so a lack of growth, or etching, may be false even where they agree. This model missed our pass mark against published processes (70% of each outcome right, and temperatures within 50 K, better than guessing their median and 75% in order). So did an earlier version, whose cases guided its changes. It ran at its own doses, on flat faces, and is fitted to no case, but wasn't built blind to any. Growth counted, self-limited or not, at any temperature that the paper tried, unless one foreign solid stayed favoured. The figures are rev-vdW-DF2's. Its new cases are too few for a pass. Of 6 processes that grew the metal, it grew it in 3, but all of those are just old cases with one more dose. In 6 that grew an oxide or a nitride, it grew no metal, but nothing else either. For 7 precursors, its temperatures of decomposition were a mean 219 K from the published ones (42% of the absolute temperature; +162 K with its sign), or 120 K (23%; +40 K) if their carbon can become graphite, against 85 K for guessing their median. Many of the published ones are only upper bounds, and one is disputed. On the old cases, which are no test of the changes, it grew the metal in 19 of the 24 that did (RPBE in 4, and rev-vdW-DF2 in 2 if every adsorbate crowds every other), and wrongly in 3 of the 11 that didn't. It was off by 78 K (16%; +58 K) in 18 lowest reported temperatures of growth, against 47 K for guessing, and by 267 K (50%; +255 K) in 8 of decomposition, or 126 K (24%; +37 K) with graphite, against 86 K. Temperatures outside 50 to 650 °C count as those ends, and without graphite 9 of the 15 precursors didn't decompose below 650 °C. Most of the processes that grew the metal burn the ligands of Ru, Rh or Ir, and none confirms the model's growth from a chloride, or of a silicide or an aluminide. The model also missed our pass mark on published processes for Co, Cu, Ni, Pt, W and four nitrides, with no silicide or aluminide among them. They were listed beforehand, but the model was then changed after runs on closely related cycles, and a few weren't calculated. In rev-vdW-DF2 it grew the metal in 13 of 15 that did (7 if every adsorbate crowds every other, and 4 in RPBE), though two of those were only a Cu precursor's own decomposition. The count stayed at 13 until more of nitrogen's steps were added, which made it 14, but that came after these results had been seen, so the gain is no test. It grew the metal in just 2 of 12 more that had been set aside as poorer tests. It grew a conducting nitride in 2 of 10 that did, and only from 450 °C. Of 28 that gave an oxide, another nitride or nothing, it wrongly grew the conductor in 11 (4 with that crowding), and nothing in 14. With O₂ or O₃ as the only co-reactant, all 12 processes of Co, Cu, Ni and W really gave oxides, but it gave the metal in 7. It was off by a mean 122 K (23% of the absolute temperature; +89 K with its sign) in 11 lowest reported temperatures of growth, most of all on the nitrides, against 79 K for guessing their median. In 11 temperatures of decomposition, many only bounds and none on Cu or Ni, it was off by 264 K (51%; +264 K), or 135 K (26%; +84 K) with graphite, against 66 K. Those figures count as 650 °C the 2 that didn't grow below that, and the 7 that didn't decompose (1 with graphite)."], "members": [{"member": "Al(C2H5)3", "note": "Any metal from the precursor by itself grows at this compound face's rates, though it would soon cover the face, so such growth may be false. At 100 °C in r²SCAN+rVV10 the cycles don't settle, but swing, and their mean is given. Such swings need the model's uniform layer, and may not be real. In rev-vdW-DF2 at 350 to 400 °C a dose converts or removes nearly all of the main solid in the one layer within reach, so with a deeper reach it might go on.", "rev-vdW-DF2": 0.0, "optB88-vdW": 0.0, "RPBE": 0.0}, {"member": "Al(CH3)2Cl and then H2", "note": "With shared crowding, 150 K. The model keeps such atoms on top, for another dose to remove, so a real film may be less pure, or that solid. Any metal from the precursor by itself grows at this compound face's rates, though it would soon cover the face, so such growth may be false. Such swings need the model's uniform layer, and may not be real. In rev-vdW-DF2 at 350 to 400 °C a dose converts or removes nearly all of the main solid in the one layer within reach, so with a deeper reach it might go on."}, {"member": "Al(CH3)3", "note": "Any metal from the precursor by itself grows at this compound face's rates, though it would soon cover the face, so such growth may be false. AlF3 leaves as fast as its vapour pressure in the model allows at 500 °C in r²SCAN+rVV10. That rate is an upper bound, and the pressure can be several powers of ten off, so any etching, onset or end of growth there is unsure. In rev-vdW-DF2 at 350 to 400 °C a dose converts or removes nearly all of the main solid in the one layer within reach, so with a deeper reach it might go on.", "rev-vdW-DF2": 0.0, "r²SCAN+rVV10": 0.0, "optB88-vdW": 0.0, "RPBE": 0.0}, {"member": "Al(CH3)3 and then H2", "note": "At 275 °C, in most or all of the last cycles, rev-vdW-DF2 favours solid Rh2P after [RhCl(PF3)2]2, by 0.67 eV an atom; and C after Al(CH3)3, by 1.50 eV an atom. The model keeps such atoms on top, for another dose to remove, so a real film may be less pure, or that solid. Any metal from the precursor by itself grows at this compound face's rates, though it would soon cover the face, so such growth may be false. AlF3 leaves as fast as its vapour pressure in the model allows at 500 to 575 °C in r²SCAN+rVV10; 425 to 450 °C in optB88-vdW. That rate is an upper bound, and the pressure can be several powers of ten off, so any etching, onset or end of growth there is unsure. Growth counts as self-limited at 350 °C in r²SCAN+rVV10, but may not be saturated, since at up to 100 K less the deposit rises steeply with a longer dose. Such swings need the model's uniform layer, and may not be real. In rev-vdW-DF2 at 325 to 400 °C a dose converts or removes nearly all of the main solid in the one layer within reach, so with a deeper reach it might go on.", "optB88-vdW": 0.0}, {"member": "Al(CH3CH(CH2)CH3)3", "note": "Any metal from the precursor by itself grows at this compound face's rates, though it would soon cover the face, so such growth may be false. AlF3 leaves as fast as its vapour pressure in the model allows at 500 to 525 °C in r²SCAN+rVV10. That rate is an upper bound, and the pressure can be several powers of ten off, so any etching, onset or end of growth there is unsure. A functional was run so long at one temperature at most, so growth may start late at others too. At 100 °C in rev-vdW-DF2; 100 and 250 °C in optB88-vdW the cycles don't settle, but swing, and their mean is given. Such swings need the model's uniform layer, and may not be real. In rev-vdW-DF2 at 350 to 400 °C a dose converts or removes nearly all of the main solid in the one layer within reach, so with a deeper reach it might go on. Near or below the simulated amounts of AlF*, DFT's layers rebuild the face or react, so their saturation is unsure, and a real face may go on reacting.", "rev-vdW-DF2": 0.0, "RPBE": 0.0}, {"member": "Al(N(CH3)2)3 and then H2", "note": "With shared crowding, 25 K. At 275 °C rev-vdW-DF2 favours solid Rh2P after [RhCl(PF3)2]2, by 0.67 eV an atom; and C after Al(N(CH3)2)3, by 1.48 eV an atom; and AlP after H2, by 0.10 eV an atom. The model keeps such atoms on top, for another dose to remove, so a real film may be less pure, or that solid. Any metal from the precursor by itself grows at this compound face's rates, though it would soon cover the face, so such growth may be false. AlCl3 or AlF3 leaves as fast as its vapour pressure in the model allows at 50 and 500 to 575 °C in r²SCAN+rVV10; 425 to 450 °C in optB88-vdW. That rate is an upper bound, and the pressure can be several powers of ten off, so any etching, onset or end of growth there is unsure. Such swings need the model's uniform layer, and may not be real. In rev-vdW-DF2 at 325 to 400 °C a dose converts or removes nearly all of the main solid in the one layer within reach, so with a deeper reach it might go on.", "optB88-vdW": 0.0}, {"member": "AlCl3 and then H2", "note": "Any metal from the precursor by itself grows at this compound face's rates, though it would soon cover the face, so such growth may be false.", "rev-vdW-DF2": 0.0, "r²SCAN+rVV10": 0.0, "optB88-vdW": 0.0, "RPBE": 0.0}, {"member": "AlH(CH3)2", "note": "Any metal from the precursor by itself grows at this compound face's rates, though it would soon cover the face, so such growth may be false. In rev-vdW-DF2 at 325 to 400 °C a dose converts or removes nearly all of the main solid in the one layer within reach, so with a deeper reach it might go on.", "rev-vdW-DF2": 0.0, "r²SCAN+rVV10": 0.0, "optB88-vdW": 0.0, "RPBE": 0.0}, {"member": "AlH3(N(CH3)3)", "note": "Any metal from the precursor by itself grows at this compound face's rates, though it would soon cover the face, so such growth may be false. AlCl or AlF3 leaves as fast as its vapour pressure in the model allows at 400 °C in rev-vdW-DF2; 500 to 575 °C in r²SCAN+rVV10; 150 and 425 to 450 °C in optB88-vdW. That rate is an upper bound, and the pressure can be several powers of ten off, so any etching, onset or end of growth there is unsure. Such swings need the model's uniform layer, and may not be real.", "rev-vdW-DF2": 0.0, "r²SCAN+rVV10": 0.0, "optB88-vdW": 0.0, "RPBE": 0.0}, {"member": "AlI3 and then H2", "note": "At 275 °C rev-vdW-DF2 favours solid Rh2P after [RhCl(PF3)2]2, by 0.66 eV an atom; and Rh2P after H2, by 0.45 eV an atom. The model keeps such atoms on top, for another dose to remove, so a real film may be less pure, or that solid. Any metal from the precursor by itself grows at this compound face's rates, though it would soon cover the face, so such growth may be false. AlF3 leaves as fast as its vapour pressure in the model allows at 500 to 575 °C in r²SCAN+rVV10; 425 to 450 °C in optB88-vdW. That rate is an upper bound, and the pressure can be several powers of ten off, so any etching, onset or end of growth there is unsure. Growth counts as self-limited at 450 to 475 °C in optB88-vdW; 450 to 475 °C in RPBE, though it's unlimited at a lower temperature. Only thresholds tell the two apart, so it may still rise in step with the dose. In rev-vdW-DF2 at 325 to 400 °C a dose converts or removes nearly all of the main solid in the one layer within reach, so with a deeper reach it might go on."}]}]}